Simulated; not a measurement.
{"series": "Single impacts of Ar at 15 eV on monoclinic HfO₂(-111), along the normal, aimed at a point 0.1 Å from the highest atom of the first element in the host's formula", "what_changes": "the surface's ending or coverage, and with it the atoms at the aim", "about": "These values are gathered from the members' own records, and the series may have further members that aren't given here. A pair of members is compared in the methods that have both. The methods disagree on it if two put it in opposite orders, each by more than any stated margin, and it's otherwise too close to tell if one is within that margin. Signs are counted likewise. A percentage is null where the mean size is within the margin. Agreement between methods doesn't show that they're right.", "quantities": [{"quantity": "the share of its energy that the projectile takes away, in %", "methods_and_checks": ["Each value is from one trajectory of a neutral atom into a slab at rest, by Born–Oppenheimer dynamics in VASP in the functional that is named. It hasn't been checked against measurements. The periodic cells are small, which can change what leaves and the damage. Such cells were tested against much larger ones with Ar, on a learned potential. Where either cell lost an atom off its top, both lost as many in about 70%. The counts of broken bonds differed by 28% of their mean. Bonds are judged by distance."], "members": [{"member": "bare monoclinic HfO₂(-111)", "note": "In r²SCAN: The Ar is reflected, and keeps 7.28 eV (48.5% of its energy). Nothing else leaves within 154 fs. No bond is left broken or new.", "r²SCAN": 48.5}, {"member": "chlorinated monoclinic HfO₂(-111), with 2.3 terminal Cl and 6.9 bridging Cl per nm²", "note": "In r²SCAN: The Ar is reflected, and keeps 5.09 eV (33.9% of its energy). Nothing else leaves within 233 fs. No bond is left broken or new.", "r²SCAN": 33.9, "PBEsol": 36.0, "RPBE": 35.3}, {"member": "fluorinated monoclinic HfO₂(-111), with 18.3 F per nm²", "note": "In r²SCAN: The Ar is reflected, and keeps 2.03 eV (13.5% of its energy). Nothing else leaves within 324 fs. Once relaxed, atoms of the slab that have moved by over 1 Å: 2 F (the deepest began 0.7 Å beneath the host's top), of which 1 took a like atom's place. The furthest move is 2.65 Å. Bonds between its remaining atoms that are broken: 4 Hf–F and 2 Hf–O. New ones: 4 Hf–F and 1 Hf–O (2.17 to 2.45 Å). Its own record lists a doubt.", "r²SCAN": 13.5}]}, {"quantity": "the projectile's greatest depth beneath the top layer of Hf atoms, in Å", "methods_and_checks": ["Each value is from one trajectory of a neutral atom into a slab at rest, by Born–Oppenheimer dynamics in VASP in the functional that is named. It hasn't been checked against measurements. That layer's height is the one above which the slab at rest has about one such atom per 30 Å²."], "members": [{"member": "bare monoclinic HfO₂(-111)", "note": "Its highest Hf, which is bonded to 6 O, lies 0.3 Å above that layer, and its highest atom of any kind 1.2 Å.", "r²SCAN": -1.93}, {"member": "chlorinated monoclinic HfO₂(-111), with 2.3 terminal Cl and 6.9 bridging Cl per nm²", "note": "Its highest Hf, which is bonded to 3 Cl and 4 O, lies 0.1 Å above that layer, and its highest atom of any kind 2.3 Å.", "r²SCAN": -1.9, "PBEsol": -1.87, "RPBE": -1.88}, {"member": "fluorinated monoclinic HfO₂(-111), with 18.3 F per nm²", "note": "Its highest Hf, which is bonded to 3 O and 5 F, lies 0.3 Å above that layer, and its highest atom of any kind 2.1 Å. Its own record lists a doubt.", "r²SCAN": -2.27}]}, {"quantity": "the greatest kinetic energy of any of the slab's atoms, in eV", "methods_and_checks": ["Each value is from one trajectory of a neutral atom into a slab at rest, by Born–Oppenheimer dynamics in VASP in the functional that is named. It hasn't been checked against measurements."], "members": [{"member": "bare monoclinic HfO₂(-111)", "r²SCAN": 5.85}, {"member": "chlorinated monoclinic HfO₂(-111), with 2.3 terminal Cl and 6.9 bridging Cl per nm²", "r²SCAN": 3.12, "PBEsol": 3.57, "RPBE": 2.98}, {"member": "fluorinated monoclinic HfO₂(-111), with 18.3 F per nm²", "note": "Its own record lists a doubt.", "r²SCAN": 8.23}]}, {"quantity": "the potential energy at the step with the greatest force on the projectile, in eV", "methods_and_checks": ["Single points in VASP on structures from one r²SCAN trajectory for each member, counted from the slab at rest and the projectile far away. All the methods share those structures, and what an impact leaves is partly chance, so their agreement doesn't make a jump between members a trend. No such energy has been checked against a measurement."], "members": [{"member": "bare monoclinic HfO₂(-111)", "r²SCAN": 12.52, "r²SCAN+rVV10": 12.35, "PBEsol": 11.97, "RPBE": 13.34}, {"member": "chlorinated monoclinic HfO₂(-111), with 2.3 terminal Cl and 6.9 bridging Cl per nm²", "r²SCAN": 10.37, "r²SCAN+rVV10": 10.15, "PBEsol": 9.62, "RPBE": 11.25}, {"member": "fluorinated monoclinic HfO₂(-111), with 18.3 F per nm²", "note": "Its own record lists a doubt.", "r²SCAN": 5.47, "r²SCAN+rVV10": 5.37, "PBEsol": 5.17, "RPBE": 5.81, "HSE06": 5.46}], "agreement": {"margin": 0.2, "all methods": {"on_each_member's_sign": {"agree": 3, "disagree": 0}, "on_each_pair's_order": {"agree": 3, "disagree": 0}}, "r²SCAN+rVV10 against r²SCAN": {"on_each_member's_sign": {"agree": 3, "disagree": 0}, "on_each_pair's_order": {"agree": 3, "disagree": 0}, "mean_difference": -0.163, "mean_absolute_difference_as_percent_of_the_mean_size": 1.7, "mean_absolute_difference_in_changes_between_members_as_percent_of_their_mean_size": 1.7}, "PBEsol against r²SCAN": {"on_each_member's_sign": {"agree": 3, "disagree": 0}, "on_each_pair's_order": {"agree": 3, "disagree": 0}, "mean_difference": -0.533, "mean_absolute_difference_as_percent_of_the_mean_size": 5.6, "mean_absolute_difference_in_changes_between_members_as_percent_of_their_mean_size": 6.4}, "RPBE against r²SCAN": {"on_each_member's_sign": {"agree": 3, "disagree": 0}, "on_each_pair's_order": {"agree": 3, "disagree": 0}, "mean_difference": 0.68, "mean_absolute_difference_as_percent_of_the_mean_size": 7.2, "mean_absolute_difference_in_changes_between_members_as_percent_of_their_mean_size": 7.7}}}]}